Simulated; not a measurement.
{"series": "Thermal ALD on Rh(211) from [RhCl(PF3)2]2", "what_changes": "the co-reactant", "about": "These values are gathered from the members' own records, and the series may have further members that aren't given here. A pair of members is compared in the methods that have both. The methods disagree on it if two put it in opposite orders, each by more than any stated margin, and it's otherwise too close to tell if one is within that margin. Signs are counted likewise. A percentage is null where the mean size is within the margin. Agreement between methods doesn't show that they're right.", "quantities": [{"quantity": "the lowest temperature at which the film grows, limited or not, in K", "methods_and_checks": ["Our own mean-field simulations of thermal ALD on one face of the film, every 25 °C from 50 to 650 °C, with rate constants from plane-wave DFT: rev-vdW-DF2's structures and vibrations, and each functional's single points. Doses are 10 Pa of the precursor for 2 s and 100 Pa of each co-reactant for 10 s. optB88-vdW is close kin to rev-vdW-DF2, and RPBE has no dispersion, which can give a molecule a false barrier to landing. The model has only the film's own surface and buries free carbon only where a quantity says so, so it can miss the decomposition that ends a real window. It assumes that by-products never return, so that an uphill cycle can run, that a dose of Si or B limits itself, and that just one layer of a compound film can react in a cycle, and mixes freely. It also assumes that H and a co-reactant's own species don't crowd the precursor's, though in DFT's layers they do. Many windows rest on that, so a note gives rev-vdW-DF2's value with shared crowding where it differs. Each cycle has its own list of steps, whose choice can change a carbon-bearing precursor's growth hundreds of times, and decide whether there is any. A full layer can jam, since a step's products need their whole size in it, which can give a false lack of growth. Growth can be very sensitive to those sizes: making one residue 7% smaller cut one cycle's a hundredfold, and giving fragments that differ only in H their own sizes, in place of one, moved some onsets by over 200 K, in several functionals alike. Growth counts as the film's where it's near its composition, the precursor doesn't go on depositing with its residues, and no one foreign solid stays favoured, with over one atom a nm² of its foreign elements on the face, through all the doses (in unlimited growth, the precursor's) of the last cycle, or of most of the last ones where they swing. One usually is after some dose, so a real film may be impure. Growth doesn't count as self-limited where a longer dose of the precursor, or of a co-reactant with Al or Zn, was found to raise the deposit steeply, to several layers. All four functionals put every checked deposition from a halide, a carbonyl or RuO4 too far uphill, by about half of its enthalpy's mean size, so a lack of growth, or etching, may be false even where they agree. This model missed our pass mark against published processes (70% of each outcome right, and temperatures within 50 K, better than guessing their median and 75% in order). So did an earlier version, whose cases guided its changes. It ran at its own doses, on flat faces, and is fitted to no case, but wasn't built blind to any. Growth counted, self-limited or not, at any temperature that the paper tried, unless one foreign solid stayed favoured. The figures are rev-vdW-DF2's. Its new cases are too few for a pass. Of 6 processes that grew the metal, it grew it in 3, but all of those are just old cases with one more dose. In 6 that grew an oxide or a nitride, it grew no metal, but nothing else either. For 7 precursors, its temperatures of decomposition were a mean 219 K from the published ones (42% of the absolute temperature; +162 K with its sign), or 120 K (23%; +40 K) if their carbon can become graphite, against 85 K for guessing their median. Many of the published ones are only upper bounds, and one is disputed. On the old cases, which are no test of the changes, it grew the metal in 19 of the 24 that did (RPBE in 4, and rev-vdW-DF2 in 2 if every adsorbate crowds every other), and wrongly in 3 of the 11 that didn't. It was off by 78 K (16%; +58 K) in 18 lowest reported temperatures of growth, against 47 K for guessing, and by 267 K (50%; +255 K) in 8 of decomposition, or 126 K (24%; +37 K) with graphite, against 86 K. Temperatures outside 50 to 650 °C count as those ends, and without graphite 9 of the 15 precursors didn't decompose below 650 °C. Most of the processes that grew the metal burn the ligands of Ru, Rh or Ir, and none confirms the model's growth from a chloride, or of a silicide or an aluminide. The model also missed our pass mark on published processes for Co, Cu, Ni, Pt, W and four nitrides, with no silicide or aluminide among them. They were listed beforehand, but the model was then changed after runs on closely related cycles, and a few weren't calculated. In rev-vdW-DF2 it grew the metal in 13 of 15 that did (7 if every adsorbate crowds every other, and 4 in RPBE), though two of those were only a Cu precursor's own decomposition. The count stayed at 13 until more of nitrogen's steps were added, which made it 14, but that came after these results had been seen, so the gain is no test. It grew the metal in just 2 of 12 more that had been set aside as poorer tests. It grew a conducting nitride in 2 of 10 that did, and only from 450 °C. Of 28 that gave an oxide, another nitride or nothing, it wrongly grew the conductor in 11 (4 with that crowding), and nothing in 14. With O₂ or O₃ as the only co-reactant, all 12 processes of Co, Cu, Ni and W really gave oxides, but it gave the metal in 7. It was off by a mean 122 K (23% of the absolute temperature; +89 K with its sign) in 11 lowest reported temperatures of growth, most of all on the nitrides, against 79 K for guessing their median. In 11 temperatures of decomposition, many only bounds and none on Cu or Ni, it was off by 264 K (51%; +264 K), or 135 K (26%; +84 K) with graphite, against 66 K. Those figures count as 650 °C the 2 that didn't grow below that, and the 7 that didn't decompose (1 with graphite)."], "members": [{"member": "Al(CH3)3", "note": "None up to 923 K in rev-vdW-DF2, r²SCAN+rVV10, optB88-vdW and RPBE. The cycles already deposit from 498 K in optB88-vdW (solid C) and 523 K in RPBE (solid C), and only the favouring of that solid keeps this from counting. How much of it would form wasn't calculated. In the model all sites are alike, and each fragment and top has the best place that was found, so on this face every site can act as the step's edge, and the terraces have no paths of their own. RhCl3 (which is assumed to be as volatile as RhI3) leaves as fast as its vapour pressure in the model allows at 550 to 625 °C in r²SCAN+rVV10; 525 to 550 °C in optB88-vdW. That rate is an upper bound, and the pressure can be several powers of ten off, so any etching, onset or end of growth there is unsure. It may be saturated, since one layer of Al can reduce about 70 of a monohalide. At 200 °C in optB88-vdW, where no growth is given, Rh starts to deposit within 200 more cycles, though perhaps not as the pure film. A functional was run so long at one temperature at most, so growth may start late at others too. Such swings need the model's uniform layer, and may not be real. Near or below the simulated amounts of C*, DFT's layers rebuild the face or react, so their saturation is unsure, and a real face may go on reacting."}, {"member": "B2H6", "note": "None up to 923 K in r²SCAN+rVV10. Perhaps lower in optB88-vdW. With shared crowding, none. The cycles already deposit from 323 K in rev-vdW-DF2 (solid Rh5B4), 323 K in r²SCAN+rVV10 (solid Rh5B4) and 323 K in RPBE (solid Rh5B4), and only the favouring of that solid keeps this from counting. How much of it would form wasn't calculated. In the model all sites are alike, and each fragment and top has the best place that was found, so on this face every site can act as the step's edge, and the terraces have no paths of their own. RhCl3 (which is assumed to be as volatile as RhI3) leaves as fast as its vapour pressure in the model allows at 550 to 625 °C in r²SCAN+rVV10; 525 to 550 °C in optB88-vdW. That rate is an upper bound, and the pressure can be several powers of ten off, so any etching, onset or end of growth there is unsure. It may be saturated, since one layer of Si or B can reduce about 70. Only thresholds tell the two apart, so it may still rise in step with the dose. Near or below the simulated amounts of B*, DFT's layers rebuild the face or react, so their saturation is unsure, and a real face may go on reacting.", "rev-vdW-DF2": 373.0, "optB88-vdW": 323.0, "RPBE": 373.0}, {"member": "CH3OH", "note": "In the model all sites are alike, and each fragment and top has the best place that was found, so on this face every site can act as the step's edge, and the terraces have no paths of their own. RhCl3 (which is assumed to be as volatile as RhI3) leaves as fast as its vapour pressure in the model allows at 550 to 625 °C in r²SCAN+rVV10; 525 to 550 °C in optB88-vdW. That rate is an upper bound, and the pressure can be several powers of ten off, so any etching, onset or end of growth there is unsure.", "rev-vdW-DF2": 573.0, "r²SCAN+rVV10": 598.0, "optB88-vdW": 573.0, "RPBE": 523.0}, {"member": "H2", "note": "Perhaps lower in rev-vdW-DF2, r²SCAN+rVV10, optB88-vdW and RPBE. In the model all sites are alike, and each fragment and top has the best place that was found, so on this face every site can act as the step's edge, and the terraces have no paths of their own. RhCl3 (which is assumed to be as volatile as RhI3) leaves as fast as its vapour pressure in the model allows at 550 to 625 °C in r²SCAN+rVV10; 525 to 550 °C in optB88-vdW. That rate is an upper bound, and the pressure can be several powers of ten off, so any etching, onset or end of growth there is unsure. At 50 to 100 °C in r²SCAN+rVV10; 50 °C in optB88-vdW the face grows under a layer of RhCl3*, whose volatility is assumed and whose size is rough, so that growth may be false.", "rev-vdW-DF2": 323.0, "r²SCAN+rVV10": 323.0, "optB88-vdW": 323.0, "RPBE": 323.0}, {"member": "H2O", "note": "None up to 923 K in r²SCAN+rVV10. The cycles already deposit from 573 K in rev-vdW-DF2 (solid RhO2), 698 K in r²SCAN+rVV10 (solid Rh2O3) and 573 K in optB88-vdW (solid RhO2), and only the favouring of that solid keeps this from counting. How much of it would form wasn't calculated. In the model all sites are alike, and each fragment and top has the best place that was found, so on this face every site can act as the step's edge, and the terraces have no paths of their own. RhCl3 (which is assumed to be as volatile as RhI3) leaves as fast as its vapour pressure in the model allows at 550 to 625 °C in r²SCAN+rVV10; 525 to 550 °C in optB88-vdW. That rate is an upper bound, and the pressure can be several powers of ten off, so any etching, onset or end of growth there is unsure. Near or below the simulated amounts of O*, DFT's layers rebuild the face or react, so their saturation is unsure, and a real face may go on reacting.", "rev-vdW-DF2": 748.0, "optB88-vdW": 748.0, "RPBE": 523.0}, {"member": "HCOOH", "note": "Perhaps lower in r²SCAN+rVV10. With shared crowding, 573 K. In the model all sites are alike, and each fragment and top has the best place that was found, so on this face every site can act as the step's edge, and the terraces have no paths of their own. RhCl3 (which is assumed to be as volatile as RhI3) leaves as fast as its vapour pressure in the model allows at 550 to 625 °C in r²SCAN+rVV10; 525 to 550 °C in optB88-vdW. That rate is an upper bound, and the pressure can be several powers of ten off, so any etching, onset or end of growth there is unsure.", "rev-vdW-DF2": 348.0, "r²SCAN+rVV10": 323.0, "optB88-vdW": 348.0, "RPBE": 523.0}, {"member": "N2H4", "note": "Perhaps lower in rev-vdW-DF2, r²SCAN+rVV10, optB88-vdW and RPBE. With shared crowding, 348 K. In the model all sites are alike, and each fragment and top has the best place that was found, so on this face every site can act as the step's edge, and the terraces have no paths of their own. RhCl3 (which is assumed to be as volatile as RhI3) leaves as fast as its vapour pressure in the model allows at 550 to 625 °C in r²SCAN+rVV10; 525 to 550 °C in optB88-vdW. That rate is an upper bound, and the pressure can be several powers of ten off, so any etching, onset or end of growth there is unsure. At 50 to 75 °C in rev-vdW-DF2; 50 to 150 °C in r²SCAN+rVV10; 50 to 100 °C in optB88-vdW the face grows under a layer of RhCl3*, whose volatility is assumed and whose size is rough, so that growth may be false.", "rev-vdW-DF2": 323.0, "r²SCAN+rVV10": 323.0, "optB88-vdW": 323.0, "RPBE": 323.0}, {"member": "NH3", "note": "Perhaps lower in rev-vdW-DF2, r²SCAN+rVV10 and optB88-vdW. With shared crowding, 573 K. In the model all sites are alike, and each fragment and top has the best place that was found, so on this face every site can act as the step's edge, and the terraces have no paths of their own. RhCl3 (which is assumed to be as volatile as RhI3) leaves as fast as its vapour pressure in the model allows at 550 to 625 °C in r²SCAN+rVV10; 525 to 550 °C in optB88-vdW. That rate is an upper bound, and the pressure can be several powers of ten off, so any etching, onset or end of growth there is unsure.", "rev-vdW-DF2": 323.0, "r²SCAN+rVV10": 323.0, "optB88-vdW": 323.0, "RPBE": 423.0}, {"member": "O2", "note": "The cycles already deposit from 648 K in rev-vdW-DF2 (solid RhO2), 723 K in r²SCAN+rVV10 (solid Rh2O3) and 648 K in optB88-vdW (solid RhO2), and only the favouring of that solid keeps this from counting. How much of it would form wasn't calculated. In the model all sites are alike, and each fragment and top has the best place that was found, so on this face every site can act as the step's edge, and the terraces have no paths of their own. RhCl3 (which is assumed to be as volatile as RhI3) or RhO2 leaves as fast as its vapour pressure in the model allows at 550 to 625 °C in r²SCAN+rVV10; 525 to 550 °C in optB88-vdW; 350 to 425 °C in RPBE. That rate is an upper bound, and the pressure can be several powers of ten off, so any etching, onset or end of growth there is unsure. It's crowded by its footprint, a rough rule on which the growth can depend strongly. Near or below the simulated amounts of O*, DFT's layers rebuild the face or react, so their saturation is unsure, and a real face may go on reacting.", "rev-vdW-DF2": 698.0, "r²SCAN+rVV10": 748.0, "optB88-vdW": 698.0, "RPBE": 398.0}, {"member": "O2 and then H2", "note": "Perhaps lower in rev-vdW-DF2, r²SCAN+rVV10, optB88-vdW and RPBE. At 200 °C rev-vdW-DF2 favours solid Rh2P after [RhCl(PF3)2]2, by 0.35 eV an atom; and RhO2 after O2, by 0.41 eV an atom. The model keeps such atoms on top, for another dose to remove, so a real film may be less pure, or that solid. In the model all sites are alike, and each fragment and top has the best place that was found, so on this face every site can act as the step's edge, and the terraces have no paths of their own. RhCl3 (which is assumed to be as volatile as RhI3) or RhO2 leaves as fast as its vapour pressure in the model allows at 550 to 625 °C in r²SCAN+rVV10; 525 to 550 °C in optB88-vdW; 75 and 350 to 425 °C in RPBE. That rate is an upper bound, and the pressure can be several powers of ten off, so any etching, onset or end of growth there is unsure. At 100 °C in r²SCAN+rVV10; 50 °C in optB88-vdW the face grows under a layer of RhCl3*, whose volatility is assumed and whose size is rough, so that growth may be false. Near or below the simulated amounts of O*, DFT's layers rebuild the face or react, so their saturation is unsure, and a real face may go on reacting.", "rev-vdW-DF2": 323.0, "r²SCAN+rVV10": 323.0, "optB88-vdW": 323.0, "RPBE": 323.0}, {"member": "O3", "note": "None up to 923 K in RPBE. The cycles already deposit from 648 K in rev-vdW-DF2 (solid RhO2), 723 K in r²SCAN+rVV10 (solid Rh2O3) and 648 K in optB88-vdW (solid RhO2), and only the favouring of that solid keeps this from counting. How much of it would form wasn't calculated. In the model all sites are alike, and each fragment and top has the best place that was found, so on this face every site can act as the step's edge, and the terraces have no paths of their own. That rate is an upper bound, and the pressure can be several powers of ten off, so any etching, onset or end of growth there is unsure. It's crowded by its footprint, a rough rule on which the growth can depend strongly. Near or below the simulated amounts of O*, DFT's layers rebuild the face or react, so their saturation is unsure, and a real face may go on reacting.", "rev-vdW-DF2": 698.0, "r²SCAN+rVV10": 748.0, "optB88-vdW": 698.0}, {"member": "O3 and then H2", "note": "Perhaps lower in rev-vdW-DF2, r²SCAN+rVV10, optB88-vdW and RPBE. With shared crowding, 423 K. At 200 °C rev-vdW-DF2 favours solid Rh2P after [RhCl(PF3)2]2, by 0.34 eV an atom; and RhO2 after O3, by 1.16 eV an atom. The model keeps such atoms on top, for another dose to remove, so a real film may be less pure, or that solid. In the model all sites are alike, and each fragment and top has the best place that was found, so on this face every site can act as the step's edge, and the terraces have no paths of their own. That rate is an upper bound, and the pressure can be several powers of ten off, so any etching, onset or end of growth there is unsure. At 50 to 75 °C in r²SCAN+rVV10; 50 °C in optB88-vdW the face grows under a layer of RhCl3*, whose volatility is assumed and whose size is rough, so that growth may be false.", "rev-vdW-DF2": 323.0, "r²SCAN+rVV10": 323.0, "optB88-vdW": 323.0, "RPBE": 323.0}, {"member": "Si2H6", "note": "None up to 923 K in rev-vdW-DF2, r²SCAN+rVV10 and optB88-vdW. The cycles already deposit from 348 K in rev-vdW-DF2 (solid RhSi), 373 K in r²SCAN+rVV10 (solid Rh3Si4), 323 K in optB88-vdW (solid RhSi) and 348 K in RPBE (solid RhSi), and only the favouring of that solid keeps this from counting. How much of it would form wasn't calculated. In the model all sites are alike, and each fragment and top has the best place that was found, so on this face every site can act as the step's edge, and the terraces have no paths of their own. RhCl3 (which is assumed to be as volatile as RhI3) leaves as fast as its vapour pressure in the model allows at 550 to 625 °C in r²SCAN+rVV10; 525 to 550 °C in optB88-vdW. That rate is an upper bound, and the pressure can be several powers of ten off, so any etching, onset or end of growth there is unsure. It may be saturated, since one layer of Si or B can reduce about 70. Near or below the simulated amounts of Si*, DFT's layers rebuild the face or react, so their saturation is unsure, and a real face may go on reacting.", "RPBE": 523.0}, {"member": "SiH4", "note": "With shared crowding, none. The cycles already deposit from 423 K in rev-vdW-DF2 (solid Si), 473 K in r²SCAN+rVV10 (solid Si), 398 K in optB88-vdW (solid Si) and 423 K in RPBE (solid RhSi), and only the favouring of that solid keeps this from counting. How much of it would form wasn't calculated. In the model all sites are alike, and each fragment and top has the best place that was found, so on this face every site can act as the step's edge, and the terraces have no paths of their own. RhCl3 (which is assumed to be as volatile as RhI3) leaves as fast as its vapour pressure in the model allows at 550 to 625 °C in r²SCAN+rVV10; 525 to 550 °C in optB88-vdW. That rate is an upper bound, and the pressure can be several powers of ten off, so any etching, onset or end of growth there is unsure. It may be saturated, since one layer of Si or B can reduce about 70. Near or below the simulated amounts of Si*, DFT's layers rebuild the face or react, so their saturation is unsure, and a real face may go on reacting.", "rev-vdW-DF2": 548.0, "r²SCAN+rVV10": 598.0, "optB88-vdW": 523.0, "RPBE": 523.0}], "agreement": {"margin": 25.0, "all methods but RPBE": {"on_each_member's_sign": {"agree": 12, "disagree": 0}, "on_each_pair's_order": {"agree": 43, "disagree": 0, "too_close_to_tell": 23}}, "all methods": {"on_each_member's_sign": {"agree": 12, "disagree": 0}, "on_each_pair's_order": {"agree": 33, "disagree": 4, "too_close_to_tell": 29}}, "optB88-vdW against rev-vdW-DF2": {"on_each_member's_sign": {"agree": 12, "disagree": 0}, "on_each_pair's_order": {"agree": 43, "disagree": 0, "too_close_to_tell": 23}, "mean_difference": -6.25, "mean_absolute_difference_as_percent_of_the_mean_size": 1.3, "mean_absolute_difference_in_changes_between_members_as_percent_of_their_mean_size": 6.1}, "r²SCAN+rVV10 against rev-vdW-DF2": {"on_each_member's_sign": {"agree": 10, "disagree": 0}, "on_each_pair's_order": {"agree": 28, "disagree": 0, "too_close_to_tell": 17}, "mean_difference": 15.0, "mean_absolute_difference_as_percent_of_the_mean_size": 4.5, "mean_absolute_difference_in_changes_between_members_as_percent_of_their_mean_size": 17.0}, "RPBE against rev-vdW-DF2": {"on_each_member's_sign": {"agree": 11, "disagree": 0}, "on_each_pair's_order": {"agree": 27, "disagree": 4, "too_close_to_tell": 24}, "mean_difference": -29.5, "mean_absolute_difference_as_percent_of_the_mean_size": 17.8, "mean_absolute_difference_in_changes_between_members_as_percent_of_their_mean_size": 79.5}}}, {"quantity": "the width of the film's window of self-limited growth up to 400 °C, in K (25 for each temperature in it)", "methods_and_checks": ["Our own mean-field simulations of thermal ALD on one face of the film, every 25 °C from 50 to 650 °C, with rate constants from plane-wave DFT: rev-vdW-DF2's structures and vibrations, and each functional's single points. Doses are 10 Pa of the precursor for 2 s and 100 Pa of each co-reactant for 10 s. optB88-vdW is close kin to rev-vdW-DF2, and RPBE has no dispersion, which can give a molecule a false barrier to landing. The model has only the film's own surface and buries free carbon only where a quantity says so, so it can miss the decomposition that ends a real window. It assumes that by-products never return, so that an uphill cycle can run, that a dose of Si or B limits itself, and that just one layer of a compound film can react in a cycle, and mixes freely. It also assumes that H and a co-reactant's own species don't crowd the precursor's, though in DFT's layers they do. Many windows rest on that, so a note gives rev-vdW-DF2's value with shared crowding where it differs. Each cycle has its own list of steps, whose choice can change a carbon-bearing precursor's growth hundreds of times, and decide whether there is any. A full layer can jam, since a step's products need their whole size in it, which can give a false lack of growth. Growth can be very sensitive to those sizes: making one residue 7% smaller cut one cycle's a hundredfold, and giving fragments that differ only in H their own sizes, in place of one, moved some onsets by over 200 K, in several functionals alike. Growth counts as the film's where it's near its composition, the precursor doesn't go on depositing with its residues, and no one foreign solid stays favoured, with over one atom a nm² of its foreign elements on the face, through all the doses (in unlimited growth, the precursor's) of the last cycle, or of most of the last ones where they swing. One usually is after some dose, so a real film may be impure. Growth doesn't count as self-limited where a longer dose of the precursor, or of a co-reactant with Al or Zn, was found to raise the deposit steeply, to several layers. All four functionals put every checked deposition from a halide, a carbonyl or RuO4 too far uphill, by about half of its enthalpy's mean size, so a lack of growth, or etching, may be false even where they agree. This model missed our pass mark against published processes (70% of each outcome right, and temperatures within 50 K, better than guessing their median and 75% in order). So did an earlier version, whose cases guided its changes. It ran at its own doses, on flat faces, and is fitted to no case, but wasn't built blind to any. Growth counted, self-limited or not, at any temperature that the paper tried, unless one foreign solid stayed favoured. The figures are rev-vdW-DF2's. Its new cases are too few for a pass. Of 6 processes that grew the metal, it grew it in 3, but all of those are just old cases with one more dose. In 6 that grew an oxide or a nitride, it grew no metal, but nothing else either. For 7 precursors, its temperatures of decomposition were a mean 219 K from the published ones (42% of the absolute temperature; +162 K with its sign), or 120 K (23%; +40 K) if their carbon can become graphite, against 85 K for guessing their median. Many of the published ones are only upper bounds, and one is disputed. On the old cases, which are no test of the changes, it grew the metal in 19 of the 24 that did (RPBE in 4, and rev-vdW-DF2 in 2 if every adsorbate crowds every other), and wrongly in 3 of the 11 that didn't. It was off by 78 K (16%; +58 K) in 18 lowest reported temperatures of growth, against 47 K for guessing, and by 267 K (50%; +255 K) in 8 of decomposition, or 126 K (24%; +37 K) with graphite, against 86 K. Temperatures outside 50 to 650 °C count as those ends, and without graphite 9 of the 15 precursors didn't decompose below 650 °C. Most of the processes that grew the metal burn the ligands of Ru, Rh or Ir, and none confirms the model's growth from a chloride, or of a silicide or an aluminide. The model also missed our pass mark on published processes for Co, Cu, Ni, Pt, W and four nitrides, with no silicide or aluminide among them. They were listed beforehand, but the model was then changed after runs on closely related cycles, and a few weren't calculated. In rev-vdW-DF2 it grew the metal in 13 of 15 that did (7 if every adsorbate crowds every other, and 4 in RPBE), though two of those were only a Cu precursor's own decomposition. The count stayed at 13 until more of nitrogen's steps were added, which made it 14, but that came after these results had been seen, so the gain is no test. It grew the metal in just 2 of 12 more that had been set aside as poorer tests. It grew a conducting nitride in 2 of 10 that did, and only from 450 °C. Of 28 that gave an oxide, another nitride or nothing, it wrongly grew the conductor in 11 (4 with that crowding), and nothing in 14. With O₂ or O₃ as the only co-reactant, all 12 processes of Co, Cu, Ni and W really gave oxides, but it gave the metal in 7. It was off by a mean 122 K (23% of the absolute temperature; +89 K with its sign) in 11 lowest reported temperatures of growth, most of all on the nitrides, against 79 K for guessing their median. In 11 temperatures of decomposition, many only bounds and none on Cu or Ni, it was off by 264 K (51%; +264 K), or 135 K (26%; +84 K) with graphite, against 66 K. Those figures count as 650 °C the 2 that didn't grow below that, and the 7 that didn't decompose (1 with graphite)."], "members": [{"member": "Al(CH3)3", "note": "In the model all sites are alike, and each fragment and top has the best place that was found, so on this face every site can act as the step's edge, and the terraces have no paths of their own. RhCl3 (which is assumed to be as volatile as RhI3) leaves as fast as its vapour pressure in the model allows at 550 to 625 °C in r²SCAN+rVV10; 525 to 550 °C in optB88-vdW. That rate is an upper bound, and the pressure can be several powers of ten off, so any etching, onset or end of growth there is unsure. It may be saturated, since one layer of Al can reduce about 70 of a monohalide. At 200 °C in optB88-vdW, where no growth is given, Rh starts to deposit within 200 more cycles, though perhaps not as the pure film. A functional was run so long at one temperature at most, so growth may start late at others too. Such swings need the model's uniform layer, and may not be real. Near or below the simulated amounts of C*, DFT's layers rebuild the face or react, so their saturation is unsure, and a real face may go on reacting.", "rev-vdW-DF2": 0.0, "r²SCAN+rVV10": 0.0, "optB88-vdW": 0.0, "RPBE": 0.0}, {"member": "B2H6", "note": "In the model all sites are alike, and each fragment and top has the best place that was found, so on this face every site can act as the step's edge, and the terraces have no paths of their own. RhCl3 (which is assumed to be as volatile as RhI3) leaves as fast as its vapour pressure in the model allows at 550 to 625 °C in r²SCAN+rVV10; 525 to 550 °C in optB88-vdW. That rate is an upper bound, and the pressure can be several powers of ten off, so any etching, onset or end of growth there is unsure. It may be saturated, since one layer of Si or B can reduce about 70. Only thresholds tell the two apart, so it may still rise in step with the dose. Near or below the simulated amounts of B*, DFT's layers rebuild the face or react, so their saturation is unsure, and a real face may go on reacting.", "rev-vdW-DF2": 0.0, "r²SCAN+rVV10": 0.0, "optB88-vdW": 25.0, "RPBE": 0.0}, {"member": "CH3OH", "note": "In the model all sites are alike, and each fragment and top has the best place that was found, so on this face every site can act as the step's edge, and the terraces have no paths of their own. RhCl3 (which is assumed to be as volatile as RhI3) leaves as fast as its vapour pressure in the model allows at 550 to 625 °C in r²SCAN+rVV10; 525 to 550 °C in optB88-vdW. That rate is an upper bound, and the pressure can be several powers of ten off, so any etching, onset or end of growth there is unsure.", "rev-vdW-DF2": 0.0, "r²SCAN+rVV10": 25.0, "optB88-vdW": 0.0, "RPBE": 0.0}, {"member": "H2", "note": "In the model all sites are alike, and each fragment and top has the best place that was found, so on this face every site can act as the step's edge, and the terraces have no paths of their own. RhCl3 (which is assumed to be as volatile as RhI3) leaves as fast as its vapour pressure in the model allows at 550 to 625 °C in r²SCAN+rVV10; 525 to 550 °C in optB88-vdW. That rate is an upper bound, and the pressure can be several powers of ten off, so any etching, onset or end of growth there is unsure. At 50 to 100 °C in r²SCAN+rVV10; 50 °C in optB88-vdW the face grows under a layer of RhCl3*, whose volatility is assumed and whose size is rough, so that growth may be false.", "rev-vdW-DF2": 225.0, "r²SCAN+rVV10": 250.0, "optB88-vdW": 225.0}, {"member": "H2O", "note": "In the model all sites are alike, and each fragment and top has the best place that was found, so on this face every site can act as the step's edge, and the terraces have no paths of their own. RhCl3 (which is assumed to be as volatile as RhI3) leaves as fast as its vapour pressure in the model allows at 550 to 625 °C in r²SCAN+rVV10; 525 to 550 °C in optB88-vdW. That rate is an upper bound, and the pressure can be several powers of ten off, so any etching, onset or end of growth there is unsure. Near or below the simulated amounts of O*, DFT's layers rebuild the face or react, so their saturation is unsure, and a real face may go on reacting.", "rev-vdW-DF2": 0.0, "r²SCAN+rVV10": 0.0, "optB88-vdW": 0.0, "RPBE": 0.0}, {"member": "HCOOH", "note": "With shared crowding, 0 K. In the model all sites are alike, and each fragment and top has the best place that was found, so on this face every site can act as the step's edge, and the terraces have no paths of their own. RhCl3 (which is assumed to be as volatile as RhI3) leaves as fast as its vapour pressure in the model allows at 550 to 625 °C in r²SCAN+rVV10; 525 to 550 °C in optB88-vdW. That rate is an upper bound, and the pressure can be several powers of ten off, so any etching, onset or end of growth there is unsure.", "rev-vdW-DF2": 250.0, "optB88-vdW": 225.0, "RPBE": 0.0}, {"member": "N2H4", "note": "In the model all sites are alike, and each fragment and top has the best place that was found, so on this face every site can act as the step's edge, and the terraces have no paths of their own. RhCl3 (which is assumed to be as volatile as RhI3) leaves as fast as its vapour pressure in the model allows at 550 to 625 °C in r²SCAN+rVV10; 525 to 550 °C in optB88-vdW. That rate is an upper bound, and the pressure can be several powers of ten off, so any etching, onset or end of growth there is unsure. At 50 to 75 °C in rev-vdW-DF2; 50 to 150 °C in r²SCAN+rVV10; 50 to 100 °C in optB88-vdW the face grows under a layer of RhCl3*, whose volatility is assumed and whose size is rough, so that growth may be false.", "rev-vdW-DF2": 225.0, "r²SCAN+rVV10": 225.0, "optB88-vdW": 225.0}, {"member": "NH3", "note": "With shared crowding, 0 K. In the model all sites are alike, and each fragment and top has the best place that was found, so on this face every site can act as the step's edge, and the terraces have no paths of their own. RhCl3 (which is assumed to be as volatile as RhI3) leaves as fast as its vapour pressure in the model allows at 550 to 625 °C in r²SCAN+rVV10; 525 to 550 °C in optB88-vdW. That rate is an upper bound, and the pressure can be several powers of ten off, so any etching, onset or end of growth there is unsure.", "rev-vdW-DF2": 225.0, "r²SCAN+rVV10": 225.0, "optB88-vdW": 250.0}, {"member": "O2", "note": "In the model all sites are alike, and each fragment and top has the best place that was found, so on this face every site can act as the step's edge, and the terraces have no paths of their own. RhCl3 (which is assumed to be as volatile as RhI3) or RhO2 leaves as fast as its vapour pressure in the model allows at 550 to 625 °C in r²SCAN+rVV10; 525 to 550 °C in optB88-vdW; 350 to 425 °C in RPBE. That rate is an upper bound, and the pressure can be several powers of ten off, so any etching, onset or end of growth there is unsure. It's crowded by its footprint, a rough rule on which the growth can depend strongly. Near or below the simulated amounts of O*, DFT's layers rebuild the face or react, so their saturation is unsure, and a real face may go on reacting.", "rev-vdW-DF2": 0.0, "r²SCAN+rVV10": 0.0, "optB88-vdW": 0.0, "RPBE": 25.0}, {"member": "O2 and then H2", "note": "At 200 °C rev-vdW-DF2 favours solid Rh2P after [RhCl(PF3)2]2, by 0.35 eV an atom; and RhO2 after O2, by 0.41 eV an atom. The model keeps such atoms on top, for another dose to remove, so a real film may be less pure, or that solid. In the model all sites are alike, and each fragment and top has the best place that was found, so on this face every site can act as the step's edge, and the terraces have no paths of their own. RhCl3 (which is assumed to be as volatile as RhI3) or RhO2 leaves as fast as its vapour pressure in the model allows at 550 to 625 °C in r²SCAN+rVV10; 525 to 550 °C in optB88-vdW; 75 and 350 to 425 °C in RPBE. That rate is an upper bound, and the pressure can be several powers of ten off, so any etching, onset or end of growth there is unsure. At 100 °C in r²SCAN+rVV10; 50 °C in optB88-vdW the face grows under a layer of RhCl3*, whose volatility is assumed and whose size is rough, so that growth may be false. Near or below the simulated amounts of O*, DFT's layers rebuild the face or react, so their saturation is unsure, and a real face may go on reacting."}, {"member": "O3", "note": "In the model all sites are alike, and each fragment and top has the best place that was found, so on this face every site can act as the step's edge, and the terraces have no paths of their own. That rate is an upper bound, and the pressure can be several powers of ten off, so any etching, onset or end of growth there is unsure. It's crowded by its footprint, a rough rule on which the growth can depend strongly. Near or below the simulated amounts of O*, DFT's layers rebuild the face or react, so their saturation is unsure, and a real face may go on reacting.", "rev-vdW-DF2": 0.0, "r²SCAN+rVV10": 0.0, "optB88-vdW": 0.0, "RPBE": 0.0}, {"member": "O3 and then H2", "note": "With shared crowding, 200 K. At 200 °C rev-vdW-DF2 favours solid Rh2P after [RhCl(PF3)2]2, by 0.34 eV an atom; and RhO2 after O3, by 1.16 eV an atom. The model keeps such atoms on top, for another dose to remove, so a real film may be less pure, or that solid. In the model all sites are alike, and each fragment and top has the best place that was found, so on this face every site can act as the step's edge, and the terraces have no paths of their own. That rate is an upper bound, and the pressure can be several powers of ten off, so any etching, onset or end of growth there is unsure. At 50 to 75 °C in r²SCAN+rVV10; 50 °C in optB88-vdW the face grows under a layer of RhCl3*, whose volatility is assumed and whose size is rough, so that growth may be false.", "RPBE": 250.0}, {"member": "Si2H6", "note": "In the model all sites are alike, and each fragment and top has the best place that was found, so on this face every site can act as the step's edge, and the terraces have no paths of their own. RhCl3 (which is assumed to be as volatile as RhI3) leaves as fast as its vapour pressure in the model allows at 550 to 625 °C in r²SCAN+rVV10; 525 to 550 °C in optB88-vdW. That rate is an upper bound, and the pressure can be several powers of ten off, so any etching, onset or end of growth there is unsure. It may be saturated, since one layer of Si or B can reduce about 70. Near or below the simulated amounts of Si*, DFT's layers rebuild the face or react, so their saturation is unsure, and a real face may go on reacting.", "rev-vdW-DF2": 0.0, "r²SCAN+rVV10": 0.0, "optB88-vdW": 0.0, "RPBE": 0.0}, {"member": "SiH4", "note": "In the model all sites are alike, and each fragment and top has the best place that was found, so on this face every site can act as the step's edge, and the terraces have no paths of their own. RhCl3 (which is assumed to be as volatile as RhI3) leaves as fast as its vapour pressure in the model allows at 550 to 625 °C in r²SCAN+rVV10; 525 to 550 °C in optB88-vdW. That rate is an upper bound, and the pressure can be several powers of ten off, so any etching, onset or end of growth there is unsure. It may be saturated, since one layer of Si or B can reduce about 70. Near or below the simulated amounts of Si*, DFT's layers rebuild the face or react, so their saturation is unsure, and a real face may go on reacting.", "rev-vdW-DF2": 0.0, "r²SCAN+rVV10": 0.0, "optB88-vdW": 0.0, "RPBE": 0.0}]}]}